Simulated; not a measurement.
{"formula": "BaTcH9", "space_group": "P6_3/mmc", "property": "Bader charges", "method": {"name": "r²SCAN, with Bader's analysis of the density", "program": "our DFT code", "known_error": "In our tests on over 100 crystals, our DFT code's and VASP's mean charges of an element differed by 0.01 e in the median, and by about 0.3 e at most, in perchlorates, where our DFT code's match a calculation with all the electrons."}, "notes": ["A Bader charge is not an oxidation state: in a salt it's usually smaller, and in an alloy it also counts how the atoms share the space.", "Our own script averages the atoms' charges, and gives any maximum of the density on a bond between two like atoms of a non-metal or metalloid to those atoms.", "The remaining notes are on the crystal's structure and ground state.", "The gap in r²SCAN is typically 20 to 30% too narrow, by our tests."], "structure": {"cell": {"a": 5.207, "c": 9.653}, "sites": [["Ba", "2a", 0, 0, 0], ["Tc", "2c", "1/3", "2/3", 0.25], ["H", "6h", 0.1515, 0.303, 0.25], ["H", "12k", 0.466, 0.932, 0.1276]], "relaxed_in": "r²SCAN", "starting_structure": "a guess, made by putting other elements into another crystal's structure, and relaxing or resizing it with learned potentials"}, "values": {"mean_charges_e": {"Ba": 1.59, "Tc": 1.02, "H": -0.29}, "mean_basin_volumes_Å3": {"Ba": 26.2, "Tc": 12.8, "H": 8.3}}, "ground_state": {"method": "r²SCAN", "program": "our DFT code", "energy_above_hull_meV_per_atom": 0, "magnetic_order": "none"}, "run_times": {"this_property": ["Our DFT code, r²SCAN single point with Bader charges (22 atoms, 196 k-points): 26 s on 4 vCPUs (Intel Xeon)."]}}